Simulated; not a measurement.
{"formula": "Ca2Sb2O5", "space_group": "Pnma", "property": "orbital make-up of the electronic states", "method": {"name": "r²SCAN, with Löwdin's projections of the states", "program": "our DFT code", "known_error": "In our tests on 61 crystals, our DFT code and VASP agreed within 0.05 eV on a centre and 1 point on a share nine times in ten, but another choice of orbitals often changes a share by 10 to 60% of itself, and typically moves a centre by 0.1 eV, or by 0.3 for an early metal's d and 0.7 for a metal's p."}, "notes": ["Our DFT code projects the states on free atoms' orbitals, made orthogonal by Löwdin's method, and our own script averages over energy, so counts and shares are approximate.", "A shell's centre is the mean energy of the middle 80% of its filled states, over all its element's atoms, and its marks are the means around their 10% and 90% points. Its count includes its share of the bonds, so a formally empty shell has one too.", "What a shell has below the lowest energy that is counted, as in the 2s bands of N, O and F, is left out, so its count can be short.", "Energies are from the valence-band top, and states are counted down to −12 eV, or −17 for Sb 5s. A shell may have gaps between its marks, so its centre is a mean and needn't be a level. Weight in a distant band can pull a mark far out, and the centre too.", "The shares of the highest filled and the lowest empty state are means over any states that are degenerate with them. Those within 0.3 eV can differ, since a flatter band nearby can outweigh that state.", "The rest of the states lies in shells that aren't named, such as most elements' outer s, or in no orbital, as between the atoms. Most metals' empty p shells aren't projected on, so their neighbours' counts and shares take in part of that weight.", "The empty d shell of Ca is projected on for the shares, and not for the counts.", "The d shell of Ca is wide enough to take in part of the neighbours' states, so its weight in the filled states can be too high.", "These states are calculated without spin–orbit coupling, which would split Sb 5p.", "The remaining notes are on the crystal's structure and ground state.", "The gap in r²SCAN is typically 20 to 30% too narrow, by our tests."], "values": {"filled_shells": {"Sb 5s": {"electrons_per_atom": 1.4, "centre_eV": -6.7, "lower_mark_eV": -9.4, "upper_mark_eV": -1.0}, "Sb 5p": {"electrons_per_atom": 1.7, "centre_eV": -3.95, "lower_mark_eV": -6.0, "upper_mark_eV": -1.1}, "O 2p": {"electrons_per_atom": 5.2, "centre_eV": -3.07, "lower_mark_eV": -5.7, "upper_mark_eV": -1.7}}, "shares_within_0.3_eV_of_the_valence_band_top_percent": {"O 2p": 42, "Sb 5s": 28, "Sb 5p": 26, "Ca 3d": 2, "the rest": 2}, "shares_within_0.3_eV_of_the_conduction_band_bottom_percent": {"Sb 5p": 58, "O 2p": 21, "Ca 3d": 3, "Sb 5s": 1, "the rest": 17}, "shares_of_the_highest_filled_state_percent": {"O 2p": 41, "Sb 5s": 31, "Sb 5p": 25, "Ca 3d": 1, "the rest": 2}, "shares_of_the_lowest_empty_state_percent": {"Sb 5p": 59, "O 2p": 19, "Ca 3d": 4, "Sb 5s": 1, "the rest": 17}}, "structure": {"cell": {"a": 14.02, "b": 5.799, "c": 7.245}, "sites": [["Ca", "4c", 0.0532, 0.25, 0.1239], ["Ca", "4c", 0.0635, 0.25, 0.6267], ["Sb", "4c", 0.3154, 0.25, 0.3706], ["Sb", "4c", 0.322, 0.25, 0.8841], ["O", "4c", 0.2667, 0.25, 0.6297], ["O", "8d", 0.0825, 0.5094, 0.3688], ["O", "8d", 0.0885, 0.5098, 0.881]], "relaxed_in": "r²SCAN", "starting_structure": "a guess, made by putting other elements into another crystal's structure, and relaxing or resizing it with learned potentials"}, "ground_state": {"method": "r²SCAN", "program": "our DFT code", "energy_above_hull_meV_per_atom": 0, "magnetic_order": "none"}, "run_times": {"this_property": ["Our DFT code, r²SCAN single point with density of states, 2 runs (36 atoms, 60 k-points, 320-point k-mesh for the density of states): 84 s to 1.7 min each on 16 vCPUs (AMD EPYC).", "Of these, the runs added for the analysis of the shells (methods run: r²SCAN) used 22 vCPU-minutes.", "Of these, the runs added for the analysis of the band edges (methods run: r²SCAN) used 27 vCPU-minutes.", "A calculation may also rest on runs that weren't added for it."]}}